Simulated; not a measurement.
{"material": "P4/mmm FePt(001) on C2/c Li₃TaO₄(001)", "family": "metals on semiconductors and insulators", "design": {"substrate": "Li3TaO4", "film": "FePt", "fit": 1}, "method": "One abrupt interface between two stoichiometric slabs in vacuum, at 0 K, with the film strained to the substrate. Indices are on the axes of each space group's standard setting. Each crystal was relaxed beforehand in r²SCAN+rVV10 in VASP. The learned potential PET-MAD ranked its faces and endings, and with D3 chose the arrangement, and but for magnetic metals and some other magnets set the film's thinning and inner displacements and each slab's far face, which DFT holds as they are. r²SCAN+rVV10 in our DFT code (PAW, 480 eV, dipole correction) relaxed up to 6 Å on each side of the interface, and the same atoms of each slab alone, for up to three pairs of endings. The values are those of the pair with the highest work of separation less the cost of its two cuts, which is the potential's less what the bare slabs gain in DFT. Band edges are those of the unstrained bulk crystals in HSE06, plus any spin–orbit shift from r²SCAN in VASP, lined up by the atoms' potentials in each slab's middle, and followed to the interface along any field there.", "check_against_measurements": {"summary": "The barriers were compared with published measurements on 249 pairs, whatever face was measured and with a pair's two barriers related by its measured gap, and were 0.45 eV off for electrons and 0.53 for holes (root mean square), with the largest misses on wide gaps. Their differences between two substrates under one metal beat predicting none, though for electrons only narrowly without the gaps of over 5 eV, but those between two metals on one substrate didn't: they were 0.44 eV off against 0.38, though 70% of those measured at 0.2 eV or more had the right sign. The works were compared with those of 62 pairs, mostly from liquid drops on ceramics or glass and then raised by 28% (the median by which the solid metals' calculated surface energies exceed their liquids' measured surface tensions), and were 0.76 J/m² too high on average, most of all on nitrides, SiC and diamond, and their differences were worse than predicting none (1.04 against 0.54 J/m²). The dipole is unchecked. Where two metals' barriers were calculated to differ by 0.65 eV or more, the measured difference was typically a third of that, so a ranking of metals is the calculation's, and may not hold in real contacts. The 25 electron barriers that were calculated at 0.6 eV or less, with 1.5 eV or more for holes, were 0.5 eV too low on average. About a fifth of the library was added after this comparison: most of its magnets, ordered alloys and semimetals, every crystal of over 24 atoms, and those with Pr, Nd or a noble gas. Eleven electron barriers with those metals, seven of them Cr's, were then 0.77 eV off, or 0.43 without Cr on BN, which was 2.2 eV too low. Three more were stopped unfinished.", "properties": {"electron barrier": {"bar": "missed, with an error in a change of substrate of 0.63 eV, against a bar of 0.40 and 1.31 for predicting no change", "least_change_taken_as_resolved": "0.65 eV"}, "hole barrier": {"bar": "missed, with an error in a change of substrate of 0.80 eV, against a bar of 0.40 and 1.71 for predicting no change", "least_change_taken_as_resolved": "0.8 eV"}}, "failed": {"a barrier's change between two metals on one substrate": "an error of 0.44 eV, against a bar of 0.40 and 0.38 for predicting no change", "work of separation": "an error in a change of 1.04 J/m², against a bar of 0.45 and 0.54 for predicting no change"}}, "known_limit": "Against measurements of liquid metals on crystals with a gap, this method's works of separation did worse than predicting no change. They are those of ideal, clean faces, and can be many times the measured ones, above all on diamond, SiC and nitrides.", "warnings": ["Only those faces of Li₃TaO₄ that have small cells were tried, so it may have one of lower energy.", "Nothing tests how far the two crystals would react in time, or whether this interface could be grown. Other faces, endings or oxygen contents can give very different values."], "substrate": {"formula": "Li3TaO4", "space_group": "C2/c", "lattice_lengths_A": [8.431, 8.459, 9.246], "face": "(001)", "cells_in_the_ending": 1, "outer_planes_before_relaxing": "Li₃TaO₄, Li₃TaO₄ at 2.2 Å", "on_the_relaxed_bare_face": "each element's outermost atom lies at a depth of 0.0 Å for O, 0.2 Å for Li and 0.6 Å for Ta", "hse06_gap_eV": 6.16, "r2scan_rvv10_gap_without_spin_orbit_coupling_eV": 5.12, "spin_orbit_coupling_included": true, "bare_ionisation_energy_eV": 7.77, "bare_electron_affinity_eV": 1.62}, "film": {"formula": "FePt", "space_group": "P4/mmm", "lattice_lengths_A": [2.727, 2.727, 3.709], "face": "(001)", "cells_in_the_ending": 1, "outer_planes_before_relaxing": "Fe, Pt at 1.9 Å", "on_the_relaxed_bare_face": "each element's outermost atom lies at a depth of 0.0 Å for Fe and 1.9 Å for Pt", "note": "The lattice lengths are the unstrained crystal's, and the bare levels the strained film's.", "bare_work_function_eV": 4.61}, "fit": "5 cells of FePt(001) on 1 of Li₃TaO₄(001), with [120] along [1-10], in 35.7 Å² and 120 atoms; the film is strained by −1.9% and −2.2% in the plane and +2.3% along its normal", "values": {"electron_barrier_eV": 1.77, "hole_barrier_eV": 4.38, "work_of_separation_J_per_m2": 1.36, "shortest_distance_across_A": 1.92, "interface_dipole_eV": 1.22}, "standard_errors": {"work_of_separation_J_per_m2": 0.01, "electron_barrier_eV": 0.02, "hole_barrier_eV": 0.02, "interface_dipole_eV": 0.04}, "definitions": {"electron_barrier_eV": "The substrate's conduction edge less the Fermi level.", "hole_barrier_eV": "The Fermi level less the substrate's valence edge.", "work_of_separation_J_per_m2": "The energy to part the interface into two relaxed slabs, with the film still strained.", "shortest_distance_across_A": "The shortest distance between an atom of the substrate and one of the film.", "interface_dipole_eV": "How far joining raises the film's levels against the substrate's, from where a common vacuum level puts them.", "standard_errors": "Rough allowances for tied endings, a field in a slab, charge in r²SCAN's bands or a semimetal's gap on the k-mesh. They aren't statistical, and leave out the method's own error."}, "search": ["the learned potential PET-MAD, with D3's dispersion, relaxed 64 placings of 4 pairs of endings, and has a work of separation of 2.21 J/m² for this one", "Li₃TaO₄ ends, before relaxing and in one cell of its face, in Li₃TaO₄, Li₃TaO₄ at 2.2 Å", "FePt ends, before relaxing and in one cell of its face, in Fe, Pt at 1.9 Å", "the potential has no spin, and was given Cr in place of Fe", "in the search, ferromagnetic FePt kept its bulk's structure throughout"], "other_endings": ["in the same DFT with Li₃TaO₄ ending in Li₃TaO₄, Li₃TaO₄ at 2.1 Å, which ranks 0.02 J/m² behind: electron barrier 1.81 eV, hole barrier 4.35 eV, dipole +1.31 eV and work of separation 1.35 J/m², with a bare ionisation energy of 7.65 eV for Li₃TaO₄ and Fe–O nearest across (its joined cell's furthest atom, of Li, moved 0.55 Å)", "in the same DFT with FePt ending in Pt, Fe at 1.9 Å, which ranks 0.36 J/m² behind: electron barrier 2.83 eV, hole barrier 3.32 eV, dipole +0.71 eV and work of separation 0.93 J/m², with a bare work function of 5.16 eV for FePt and Pt–O nearest across (its joined cell's furthest atom, of Li, moved 0.35 Å)", "another pair of endings ties with the first, in this ranking or in the potential's alone, so its values could have come first"], "bonding": "shortest distance across 1.92 Å (Fe–O, the film's atom first); contacts within 1.17 times their covalent radii and 0.7 Å of both atoms' shortest: Fe–O 8.4 per nm² at 1.92–2.04 Å, Fe–Ta 5.6 per nm² at 2.58–2.71 Å, Fe–Li 5.6 per nm² at 2.64–2.82 Å", "structure": {"cell_A": [[5.971, 0.0, 0.0], [-0.02, 5.971, 0.0], [0.0, 0.0, 48.0]], "symbols": "Li O O Li Ta O Li O O Li O Ta Li O O Li Li O O Li Ta O Li O O Li O Ta Li O O Li Li O O Li Ta O Li O O Li O Ta Li O O Li Li O O Li Ta O Li O O Li O Ta Li O O Li Li O O Li Ta O Li O O Li O Ta Li O O Li Pt Fe Pt Fe Pt Fe Pt Fe Pt Fe Pt Fe Pt Fe Pt Fe Pt Fe Pt Fe Pt Fe Pt Fe Pt Fe Pt Fe Pt Fe Pt Fe Pt Fe Pt Fe Pt Fe Pt Fe", "substrate_atoms": 80, "positions_from_the_learned_potential_A": [[0.89, 2.08, 7.07], [2.51, 0.97, 6.91], [5.02, 3.64, 6.87], [0.33, 5.12, 7.15], [3.94, 2.14, 7.34], [5.27, 0.81, 7.28], [3.65, 5.22, 7.12], [2.32, 3.66, 7.35], [3.72, 2.32, 9.22], [2.14, 0.74, 9.19], [0.76, 5.15, 9.21], [2.02, 3.76, 9.25], [5.52, 0.72, 9.29], [0.84, 2.29, 9.35], [3.63, 5.14, 9.38], [5.2, 3.75, 9.44], [3.7, 2.26, 11.29], [2.34, 3.82, 11.25], [5.17, 0.67, 11.29], [0.76, 2.0, 11.34], [3.71, 5.43, 11.34], [2.32, 0.7, 11.4], [0.73, 5.32, 11.45], [5.14, 3.83, 11.44], [3.8, 5.13, 13.31], [2.24, 3.65, 13.32], [0.67, 2.3, 13.35], [5.22, 3.53, 13.4], [2.23, 1.01, 13.41], [3.79, 2.3, 13.45], [0.64, 5.15, 13.5], [5.23, 0.73, 13.5], [3.73, 5.22, 15.36], [5.3, 3.83, 15.36], [2.18, 0.68, 15.41], [3.47, 2.25, 15.46], [0.94, 5.23, 15.46], [2.18, 3.81, 15.51], [0.83, 2.24, 15.54], [5.33, 0.67, 15.55], [0.63, 5.31, 17.42], [5.13, 3.74, 17.43], [3.78, 2.17, 17.47], [5.02, 0.75, 17.51], [2.48, 3.73, 17.52], [3.77, 5.29, 17.57], [0.66, 2.15, 17.61], [2.22, 0.76, 17.62], [0.72, 5.24, 19.48], [5.32, 0.83, 19.48], [2.16, 3.68, 19.52], [3.73, 4.97, 19.57], [0.74, 2.44, 19.58], [5.29, 3.68, 19.63], [3.72, 2.33, 19.66], [2.16, 0.85, 19.67], [0.82, 2.13, 21.55], [5.23, 0.67, 21.54], [3.65, 5.27, 21.58], [2.24, 0.54, 21.61], [5.19, 3.98, 21.63], [0.8, 5.28, 21.69], [3.62, 2.13, 21.83], [2.26, 3.71, 21.68], [0.66, 2.4, 23.45], [2.29, 0.72, 23.6], [5.06, 3.66, 23.64], [0.81, 5.21, 23.64], [3.81, 2.23, 23.81], [5.12, 0.85, 23.88], [3.86, 5.18, 23.57], [2.23, 3.58, 23.85], [3.22, 1.98, 25.78], [2.72, 0.27, 25.54], [1.07, 5.41, 25.86], [2.05, 3.64, 25.99], [0.17, 1.01, 25.48], [0.24, 2.79, 25.97], [3.75, 4.75, 25.99], [5.4, 4.35, 25.49], [3.14, 0.1, 41.13], [4.93, 0.7, 39.24], [3.14, 0.1, 37.34], [4.93, 0.7, 35.44], [3.14, 0.1, 33.55], [4.93, 0.7, 31.65], [3.14, 0.1, 29.75], [4.93, 0.7, 27.85], [0.75, 1.29, 41.13], [2.54, 1.89, 39.24], [0.75, 1.29, 37.34], [2.54, 1.89, 35.44], [0.75, 1.29, 33.55], [2.54, 1.89, 31.65], [0.75, 1.29, 29.75], [2.54, 1.89, 27.85], [1.94, 3.68, 41.13], [3.72, 4.28, 39.24], [1.94, 3.68, 37.34], [3.72, 4.28, 35.44], [1.94, 3.68, 33.55], [3.72, 4.28, 31.65], [1.94, 3.68, 29.75], [3.72, 4.28, 27.85], [5.51, 4.88, 41.13], [1.33, 5.47, 39.24], [5.51, 4.88, 37.34], [1.33, 5.47, 35.44], [5.51, 4.88, 33.55], [1.33, 5.47, 31.65], [5.51, 4.88, 29.75], [1.33, 5.47, 27.85], [4.33, 2.49, 41.13], [0.15, 3.08, 39.24], [4.33, 2.49, 37.34], [0.15, 3.08, 35.44], [4.33, 2.49, 33.55], [0.15, 3.08, 31.65], [4.33, 2.49, 29.75], [0.15, 3.08, 27.85]], "relaxed_positions_A": [[0.89, 2.08, 7.07], [2.51, 0.97, 6.91], [5.02, 3.64, 6.87], [0.33, 5.12, 7.15], [3.94, 2.14, 7.34], [5.27, 0.81, 7.28], [3.65, 5.22, 7.12], [2.32, 3.66, 7.35], [3.72, 2.32, 9.22], [2.14, 0.74, 9.19], [0.76, 5.15, 9.21], [2.02, 3.76, 9.25], [5.52, 0.72, 9.29], [0.84, 2.29, 9.35], [3.63, 5.14, 9.38], [5.2, 3.75, 9.44], [3.7, 2.26, 11.29], [2.34, 3.82, 11.25], [5.17, 0.67, 11.29], [0.76, 2.0, 11.34], [3.71, 5.43, 11.34], [2.32, 0.7, 11.4], [0.73, 5.32, 11.45], [5.14, 3.83, 11.44], [3.8, 5.13, 13.31], [2.24, 3.65, 13.32], [0.67, 2.3, 13.35], [5.22, 3.53, 13.4], [2.23, 1.01, 13.41], [3.79, 2.3, 13.45], [0.64, 5.15, 13.5], [5.23, 0.73, 13.5], [3.73, 5.22, 15.36], [5.3, 3.83, 15.36], [2.18, 0.68, 15.41], [3.47, 2.25, 15.46], [0.94, 5.23, 15.46], [2.18, 3.81, 15.51], [0.83, 2.24, 15.54], [5.33, 0.67, 15.55], [0.63, 5.31, 17.42], [5.13, 3.74, 17.43], [3.78, 2.17, 17.47], [5.02, 0.75, 17.51], [2.48, 3.73, 17.52], [3.77, 5.29, 17.57], [0.66, 2.15, 17.61], [2.22, 0.76, 17.62], [0.72, 5.24, 19.48], [5.32, 0.83, 19.48], [2.16, 3.68, 19.52], [3.73, 4.97, 19.57], [0.74, 2.44, 19.58], [5.29, 3.68, 19.63], [3.72, 2.33, 19.66], [2.16, 0.85, 19.67], [0.82, 2.14, 21.54], [5.24, 0.68, 21.61], [3.64, 5.28, 21.58], [2.24, 0.54, 21.62], [5.21, 4.0, 21.64], [0.8, 5.28, 21.69], [3.61, 2.15, 21.77], [2.23, 3.71, 21.73], [0.73, 2.35, 23.62], [2.3, 0.77, 23.59], [5.11, 3.69, 23.64], [0.7, 5.25, 23.7], [3.87, 2.26, 23.74], [5.15, 0.84, 23.78], [3.82, 5.18, 23.69], [2.31, 3.63, 23.86], [3.4, 2.07, 25.68], [2.55, 0.42, 25.54], [0.97, 5.32, 25.84], [2.15, 3.68, 25.97], [-0.21, 0.86, 25.62], [0.45, 2.63, 25.84], [3.74, 4.91, 25.96], [5.36, 4.15, 25.55], [3.16, 0.07, 41.19], [4.95, 0.67, 39.29], [3.16, 0.07, 37.39], [4.95, 0.67, 35.49], [3.16, 0.07, 33.6], [4.95, 0.66, 31.7], [3.13, 0.08, 29.83], [4.93, 0.65, 28.12], [0.77, 1.27, 41.19], [2.56, 1.87, 39.29], [0.77, 1.27, 37.39], [2.56, 1.87, 35.49], [0.77, 1.27, 33.6], [2.58, 1.9, 31.71], [0.78, 1.27, 29.88], [2.7, 1.89, 27.94], [1.96, 3.66, 41.19], [3.75, 4.25, 39.29], [1.96, 3.66, 37.39], [3.75, 4.25, 35.49], [1.96, 3.66, 33.6], [3.74, 4.26, 31.7], [1.94, 3.66, 29.72], [3.67, 4.42, 27.92], [5.54, 4.85, 41.19], [1.36, 5.45, 39.29], [5.54, 4.85, 37.39], [1.36, 5.45, 35.49], [5.54, 4.85, 33.6], [1.35, 5.42, 31.72], [5.55, 4.82, 29.75], [1.24, 5.61, 27.84], [4.35, 2.46, 41.19], [0.17, 3.06, 39.29], [4.35, 2.46, 37.39], [0.17, 3.06, 35.49], [4.35, 2.46, 33.6], [0.17, 3.07, 31.71], [4.37, 2.5, 29.78], [0.33, 2.65, 27.75]], "largest_force_eV_per_A": 0.064}, "run_times": ["structure search with the learned potential PET-MAD and D3 (120 atoms): 414 s on 16 vCPUs (AMD EPYC).", "r²SCAN+rVV10 potentials and edges of a bulk crystal in our DFT code (32 atoms): 25 s on 16 vCPUs (AMD EPYC).", "HSE06 band edges of a bulk crystal in our DFT code (32 atoms): 13 s on 60 vCPUs (AMD EPYC).", "r²SCAN+rVV10 relaxation of a slab in our DFT code, 7 runs (40 to 120 atoms): 58 to 3,693 s each on 16 vCPUs (AMD EPYC, Intel Xeon).", "r²SCAN+rVV10 single point of a slab in our DFT code, 3 runs (120 atoms): 391 to 769 s each on 60 vCPUs (AMD EPYC, Intel Xeon).", "r²SCAN+rVV10 single point of a slab in our DFT code, 4 runs (40 to 80 atoms): 49 to 135 s each on 16 vCPUs (AMD EPYC, Intel Xeon)."]}